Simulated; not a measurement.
{"series": "Selective deposition: Ta(NMe₂)₅ [pentakis(dimethylamido)tantalum] on a layer of Hacac [acetylacetone (enol)] on each surface", "what_changes": "the surface", "about": "These values are gathered from the members' own records, and the series may have further members that aren't given here. A pair of members is compared in the methods that have both. The methods disagree on it if two put it in opposite orders, each by more than any stated margin, and it's otherwise too close to tell if one is within that margin. Signs are counted likewise. A percentage is null where the mean size is within the margin. Agreement between methods doesn't show that they're right.", "quantities": [{"quantity": "the whole precursor's adsorption energy on the full layer, in eV", "methods_and_checks": ["Plane-wave PAW DFT on slabs in the DFT code. Learned potentials proposed the structures, r²SCAN+rVV10 converged them, and any other method is a single point on those. Energies have no zero-point terms. Each member has the fastest of its searched reactions, by transition-state theory at 250 °C and 10 Pa, so the sort can change along the series. A product can fall back until its by-product leaves, or until a further step uses it up, which is assumed to take a second. An H atom that splits off an arriving molecule on a metal is assumed not to return. The layer is one packing in a small periodic cell, on an ideal slab, and a missing molecule repeats in every cell. A real layer has a range of gaps, and boundaries and dirt, and can spread aside to make room. A co-reactant can also change it, as by hydrolysing a silane's remaining ligands. So these numbers don't say whether a real film grows. No barrier in a layer has been checked against a measurement. Forty cases on layers were searched again, from another seed and with twice the effort. In r²SCAN+rVV10, 76 bound states moved by 0.06 eV on average (5% of the binding), and three were lower by 0.2 to 0.9 eV. 126 reactions' tops moved by 0.15 eV (13% of their mean distance from the gas's level): 12 were lower by 0.2 to 1.3 eV, and 14 higher by 0.2 to 1.0. So the fastest rate at 250 °C moved over a hundredfold on 17 of 75 faces. Both searches share their potentials and their rules for sites, and can miss the same path. These are calculated steps on ideal slabs, and no forecast of whether or where a film grows, even where the methods agree. A rule that we built on such steps called 22 of 50 published cases of selective deposition rightly (44%), where always saying “no selectivity” gets 25."], "members": [{"member": "bare Cu(111)", "r²SCAN+rVV10": -0.68, "rev-vdW-DF2": -0.57, "optB88-vdW": -0.88}, {"member": "bare Ru(0001)", "r²SCAN+rVV10": -1.07, "rev-vdW-DF2": -0.91, "optB88-vdW": -1.3}, {"member": "bare W(110)", "r²SCAN+rVV10": -0.83, "rev-vdW-DF2": -0.66, "optB88-vdW": -0.99}]}, {"quantity": "the energy of the fastest reaction's top on the full layer, from the reactants, in eV", "methods_and_checks": ["Plane-wave PAW DFT on slabs in the DFT code. Learned potentials proposed the structures, r²SCAN+rVV10 converged them, and any other method is a single point on those. Energies have no zero-point terms. Each member has the fastest of its searched reactions, by transition-state theory at 250 °C and 10 Pa, so the sort can change along the series. A product can fall back until its by-product leaves, or until a further step uses it up, which is assumed to take a second. An H atom that splits off an arriving molecule on a metal is assumed not to return. The layer is one packing in a small periodic cell, on an ideal slab, and a missing molecule repeats in every cell. A real layer has a range of gaps, and boundaries and dirt, and can spread aside to make room. A co-reactant can also change it, as by hydrolysing a silane's remaining ligands. So these numbers don't say whether a real film grows. No barrier in a layer has been checked against a measurement. Forty cases on layers were searched again, from another seed and with twice the effort. In r²SCAN+rVV10, 76 bound states moved by 0.06 eV on average (5% of the binding), and three were lower by 0.2 to 0.9 eV. 126 reactions' tops moved by 0.15 eV (13% of their mean distance from the gas's level): 12 were lower by 0.2 to 1.3 eV, and 14 higher by 0.2 to 1.0. So the fastest rate at 250 °C moved over a hundredfold on 17 of 75 faces. Both searches share their potentials and their rules for sites, and can miss the same path. These are calculated steps on ideal slabs, and no forecast of whether or where a film grows, even where the methods agree. A rule that we built on such steps called 22 of 50 published cases of selective deposition rightly (44%), where always saying “no selectivity” gets 25."], "members": [{"member": "bare Cu(111)", "note": "Ta(NMe₂)₅ → C₁₀H₂₉N₅Ta* + H*, by C–H scission. Its product has a TaC₁₀H₂₉N₅ with no bond to the face or the layer. Whether that would stay wasn't calculated. Somewhere on its path inhibitors have moved across the face, with no barrier calculated for that.", "r²SCAN+rVV10": 0.86, "rev-vdW-DF2": 0.97, "optB88-vdW": 0.53}, {"member": "bare Ru(0001)", "note": "[C₅H₆O₂]H* + Ta(NMe₂)₅ → [C₅H₆O₂]Ta(NMe₂)₄* + HNMe₂, where the inhibitor's group is in square brackets. Its top is a constrained structure, and no saddle.", "r²SCAN+rVV10": 0.03, "rev-vdW-DF2": 0.09, "optB88-vdW": -0.33}, {"member": "bare W(110)", "note": "Ta(NMe₂)₅ → Ta(NMe₂)₄* + NMe₂*. Its top is a constrained structure, and no saddle.", "r²SCAN+rVV10": 4.22, "rev-vdW-DF2": 4.52, "optB88-vdW": 4.22}]}, {"quantity": "the whole precursor's adsorption energy on the layer with one molecule missing, in eV", "methods_and_checks": ["Plane-wave PAW DFT on slabs in the DFT code. Learned potentials proposed the structures, r²SCAN+rVV10 converged them, and any other method is a single point on those. Energies have no zero-point terms. Each member has the fastest of its searched reactions, by transition-state theory at 250 °C and 10 Pa, so the sort can change along the series. A product can fall back until its by-product leaves, or until a further step uses it up, which is assumed to take a second. An H atom that splits off an arriving molecule on a metal is assumed not to return. The layer is one packing in a small periodic cell, on an ideal slab, and a missing molecule repeats in every cell. A real layer has a range of gaps, and boundaries and dirt, and can spread aside to make room. A co-reactant can also change it, as by hydrolysing a silane's remaining ligands. So these numbers don't say whether a real film grows. No barrier in a layer has been checked against a measurement. Forty cases on layers were searched again, from another seed and with twice the effort. In r²SCAN+rVV10, 76 bound states moved by 0.06 eV on average (5% of the binding), and three were lower by 0.2 to 0.9 eV. 126 reactions' tops moved by 0.15 eV (13% of their mean distance from the gas's level): 12 were lower by 0.2 to 1.3 eV, and 14 higher by 0.2 to 1.0. So the fastest rate at 250 °C moved over a hundredfold on 17 of 75 faces. Both searches share their potentials and their rules for sites, and can miss the same path. These are calculated steps on ideal slabs, and no forecast of whether or where a film grows, even where the methods agree. A rule that we built on such steps called 22 of 50 published cases of selective deposition rightly (44%), where always saying “no selectivity” gets 25."], "members": [{"member": "bare Cu(111)", "r²SCAN+rVV10": -1.05, "rev-vdW-DF2": -0.81, "optB88-vdW": -1.2}, {"member": "bare Ru(0001)", "r²SCAN+rVV10": -1.17, "rev-vdW-DF2": -0.93, "optB88-vdW": -1.27}, {"member": "bare W(110)", "r²SCAN+rVV10": -1.11, "rev-vdW-DF2": -0.9, "optB88-vdW": -1.19}]}, {"quantity": "the energy of the fastest reaction's top on the layer with one molecule missing, from the reactants, in eV", "methods_and_checks": ["Plane-wave PAW DFT on slabs in the DFT code. Learned potentials proposed the structures, r²SCAN+rVV10 converged them, and any other method is a single point on those. Energies have no zero-point terms. Each member has the fastest of its searched reactions, by transition-state theory at 250 °C and 10 Pa, so the sort can change along the series. A product can fall back until its by-product leaves, or until a further step uses it up, which is assumed to take a second. An H atom that splits off an arriving molecule on a metal is assumed not to return. The layer is one packing in a small periodic cell, on an ideal slab, and a missing molecule repeats in every cell. A real layer has a range of gaps, and boundaries and dirt, and can spread aside to make room. A co-reactant can also change it, as by hydrolysing a silane's remaining ligands. So these numbers don't say whether a real film grows. No barrier in a layer has been checked against a measurement. Forty cases on layers were searched again, from another seed and with twice the effort. In r²SCAN+rVV10, 76 bound states moved by 0.06 eV on average (5% of the binding), and three were lower by 0.2 to 0.9 eV. 126 reactions' tops moved by 0.15 eV (13% of their mean distance from the gas's level): 12 were lower by 0.2 to 1.3 eV, and 14 higher by 0.2 to 1.0. So the fastest rate at 250 °C moved over a hundredfold on 17 of 75 faces. Both searches share their potentials and their rules for sites, and can miss the same path. These are calculated steps on ideal slabs, and no forecast of whether or where a film grows, even where the methods agree. A rule that we built on such steps called 22 of 50 published cases of selective deposition rightly (44%), where always saying “no selectivity” gets 25."], "members": [{"member": "bare Cu(111)", "note": "Ta(NMe₂)₅ → C₁₀H₂₉N₅Ta* + H*, by C–H scission. Its product has a TaC₁₀H₂₉N₅ with no bond to the face or the layer. Whether that would stay wasn't calculated. Somewhere on its path inhibitors have moved across the face, with no barrier calculated for that.", "r²SCAN+rVV10": -0.29, "rev-vdW-DF2": -0.14, "optB88-vdW": -0.55}, {"member": "bare Ru(0001)", "note": "[C₅H₆O₂]H* + Ta(NMe₂)₅ → [C₅H₆O₂]Ta(NMe₂)₄* + HNMe₂, where the inhibitor's group is in square brackets.", "r²SCAN+rVV10": -0.59, "rev-vdW-DF2": -0.32, "optB88-vdW": -0.64}, {"member": "bare W(110)", "note": "Ta(NMe₂)₅ → Ta(NMe₂)₄* + NMe₂*. Its product has a TaC₈H₂₄N₄ with no bond to the face or the layer. Whether that would stay wasn't calculated.", "r²SCAN+rVV10": 0.3, "rev-vdW-DF2": 0.51, "optB88-vdW": 0.28}]}]}